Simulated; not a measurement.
{"reaction": "RhH2F4 + AlH3 → RhH3F3 + AlH2F", "what": "Exchange of ligands in the gas: F on Rh changes places with H on the Al of AlH3.", "about": "One reaction of two uncharged molecules in the gas. The first is a precursor for atomic layer or chemical vapour deposition, a fragment of one or the product of its earlier exchanges, and the other a co-reactant, etchant, by-product or radical that it may meet. Such reactions run where doses overlap, and are only analogues of those on a surface. The reaction was listed by rule, so the same pair may react faster in another way, and its molecules may never have been made. Each is taken as a monomer, though some, such as BH3 and many of Al's, dimerise. Formulas show which atoms are joined, and no multiple bonds.", "method": {"program": "PySCF 2.15.1, in Gaussian basis sets with density fitting. Elements beyond Kr have scalar-relativistic core potentials, and lighter ones no relativity.", "search": "The learned potential OrbMol-v2 searched each molecule's shapes, conformers and spins. It sought the path from random guesses with the bonds half made, and by drawing the free molecules together, and followed each saddle down on both sides. Isomers of one complex are taken to interconvert freely.", "structures": "The lowest few forms of each molecule and the lowest path's saddles were relaxed in ωB97X-D3(BJ), in def2-TZVP with def2-SVP on C and H. So were that path's intermediates, and the reactants' complex and the deepest one where the potential binds them by over 34 kJ/mol, in one whole spin. That functional also gave the harmonic vibrations (by finite differences), the dipoles, the Mayer bond orders and the Hirshfeld charges, whose free atoms are spherical, spin-restricted Hartree–Fock ones.", "energies": "Single points on those structures in def2-TZVPD, with no counterpoise correction. ωB97M-V is the main method, and each molecule has the spin that is lowest in it. Open shells are unrestricted, and so is a singlet saddle, pair's complex or molecule with a partly filled d shell, where ωB97X-D3(BJ) finds that lower. Those states were tested for stability only in that functional, from which the others start. The d⁰ molecules of Cr, Ru and Os were tested too, unless a doubt says otherwise, but are taken as open shells only where all four functionals prefer that by 8 kJ/mol or more, since exact exchange favours it. Other singlet molecules are restricted and untested. r²SCAN has no exact exchange, and usually puts barriers too low. Spin–orbit coupling is left out, but for the levels of free O, OH and halogen atoms, which are from separate first-order PBE0 runs in our DFT code.", "CCSD(T)": "On restricted Hartree–Fock orbitals with a frozen core, in def2-TZVPP, plus MP2's change on going to def2-QZVPP. It isn't extrapolated to a complete basis. Transition metals' outer s and p shells, and the d shells of Ga to Br and In to I, are correlated in these valence bases with no counterpoise correction, which overbinds their saddles and complexes (by up to 26 kJ/mol, or 39%, in a few tests in MP2).", "thermal_terms": "Ideal gases at 1 bar, of rigid rotors with unscaled harmonic vibrations, each in one conformer. The entropy of modes under about 100 cm⁻¹ is damped by Grimme's formula. All the methods share these terms."}, "known_errors": ["Against measurements on small molecules, ωB97M-V missed three of our five marks. Its reaction enthalpies are off by 7 kJ/mol on average (8%) in 27 cases with no transition metal, which passed, and by 20 (24%) in 14 with one, which missed. Its 16 rates of abstraction are off threefold on average, which passed. Its 12 other rates are off twentyfold, and their changes between like cases by 106%, which missed. The worst are its only two of transition metals: Ti(NMe2)4 with NH3 is ten million times too slow, for no known reason, and Fe(CO)4 with H2, which changes spin, 20,000 times too fast. Its 20 activation energies are off by 7 kJ/mol (42%), which missed. In that order CCSD(T), which lacks that Ti case, is off by 6%, 16%, elevenfold, eightfold and 21%. Four more cases have no calculated rate. Nearly all the rates are of silanes and germanes, and none is of Mo, W, Ru, Rh or Ir, nor of an exchange between centres, a silylation, an addition to an oxo or a transfer of O.", "In 47 random cases with a rate, most of them small, a separate search from other random starts gave one over ten times higher in 1 (2%), by 300,000 times, and over ten times lower in 2.", "DFT refines only the potential's lowest saddle for a stage, unless that fails. "], "caution": "Some of these results are doubtful; see the notes after them.", "molecules": {"RhH2F4": {"spin": "quartet", "reacting_bonds": ["Rh–F 1.81 Å, order 0.91"], "charges_e": ["Rh +0.77"], "dipole_D": 0.02, "symmetry_number": 4}, "AlH3": {"spin": "singlet", "reacting_bonds": ["Al–H 1.59 Å, order 0.95"], "charges_e": ["Al +0.49"], "dipole_D": 0.0, "symmetry_number": 6}, "RhH3F3": {"spin": "quartet", "reacting_bonds": ["Rh–H 1.56 Å, order 0.78"], "charges_e": ["Rh +0.69"], "dipole_D": 3.69, "symmetry_number": 3}, "AlH2F": {"spin": "singlet", "reacting_bonds": ["Al–F 1.66 Å, order 1.08"], "charges_e": ["Al +0.61"], "dipole_D": 1.37, "symmetry_number": 2}}, "reaction_enthalpy_at_298_K_kJ_mol": {"ωB97M-V": -334.4, "PW6B95-D3(BJ)": -315.1, "PBE0-D3(BJ)": -313.8, "r²SCAN-D4": -305.7, "CCSD(T)": -339.2, "range": "33.5 kJ/mol, 10% of their mean size", "signs": "agree"}, "of_which_zero_point_kJ_mol": 11.6, "reaction_entropy_at_298_K_J_mol_K": 19.3, "ωB97M-V_reaction_free_energy_at_1_bar_kJ_mol": {"100 °C": -341.5, "200 °C": -343.1, "300 °C": -344.5, "400 °C": -345.9}, "paths": [{"whole_spin": "quartet", "tries": 240, "path": "None was found, which doesn't show that the reaction is slow.", "lowest_complexes_found": [{"what": "an intermediate that of the reacting bonds has only the old Rh–F and the new Al–F", "enthalpy_over_the_free_reactants_at_298_K_kJ_mol": {"ωB97M-V": -185.5, "PW6B95-D3(BJ)": -184.3, "PBE0-D3(BJ)": -177.5, "r²SCAN-D4": -174.0, "range": "11.5 kJ/mol, 6% of their mean size", "signs": "agree"}, "entropy_at_298_K_J_mol_K": -117.1, "parting": ["Rh–F 2.07 Å, order 0.34", "Al–H 3.25 Å, order 0.04"], "forming": ["Rh–H 4.99 Å, order 0.00", "Al–F 1.77 Å, order 0.66"], "other_bonds_between_the_two": ["Rh–Al 2.86 Å, order 0.17", "H–Al 1.89 Å, order 0.27"], "charge_on_the_first_reactants_atoms_e": -0.19, "spin_on_them": 1.89}]}], "doubts": ["Some of these results are doubtful; see the notes after them."], "notes_on_the_results": {"caution": ["No doublet minimum was found for RhH2F4. In ωB97X-D3(BJ) every such start rearranged, the best to a form at least 426 kJ/mol lower, in which a new F–H bond has formed. So the values below are for a high-lying quartet, and not for what would really be there. No doublet minimum was found for RhH3F3. In ωB97X-D3(BJ) every such start rearranged, the best to a form at least 250 kJ/mol lower, in which a new H–H bond has formed. So the values below are for a high-lying quartet, and not for what the pair would really form."], "doubts": ["In ωB97X-D3(BJ) RhH2F4 has a doublet form at least 426 kJ/mol lower, in which a new F–H bond has formed, so it may not last.", "In ωB97X-D3(BJ) RhH3F3 has a doublet form at least 250 kJ/mol lower, in which a new H–H bond has formed, so it may not last."]}, "run_times": ["search over shapes, conformers and spins, with the learned potential OrbMol-v2, 4 runs (4 to 7 atoms): 10 to 37 s each on 4 vCPUs (AMD EPYC, Intel Xeon).", "ωB97X-D3(BJ) relaxations and vibrations, and single points in four functionals, in PySCF, 2 runs (7 atoms): 1,160 to 3,082 s each on 16 vCPUs (AMD EPYC).", "ωB97X-D3(BJ) relaxations and vibrations, and single points in four functionals, in PySCF, 2 runs (4 atoms): 15 to 22 s each on 4 vCPUs (AMD EPYC).", "search for a reaction's path, with the learned potential OrbMol-v2, 2 runs (11 atoms): 147 to 215 s each on 16 vCPUs (Intel Xeon).", "ωB97X-D3(BJ) relaxation of a complex, its vibrations, and single points in four functionals, in PySCF (11 atoms): 2,372 s on 8 vCPUs (Intel Xeon).", "CCSD(T) in a triple-zeta basis, and MP2 in that and a quadruple-zeta one, in PySCF (7 atoms): 2,745 s on 16 vCPUs (AMD EPYC).", "CCSD(T) in a triple-zeta basis, and MP2 in that and a quadruple-zeta one, in PySCF, 2 runs (4 atoms): 7 to 49 s each on 4 vCPUs (AMD EPYC).", "CCSD(T) in a triple-zeta basis, and MP2 in that and a quadruple-zeta one, in PySCF (7 atoms): 2,022 s on 8 vCPUs (AMD EPYC)."]}